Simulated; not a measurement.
{"formula": "Ba3YMnS6", "space_group": "R-3c", "property": "Bader charges", "method": {"name": "r²SCAN+rVV10, with Bader's analysis of the density", "program": "our DFT code", "known_error": "In our tests on over 100 crystals, our DFT code's and VASP's mean charges of an element differed by 0.01 e in the median, and by about 0.3 e at most, in perchlorates, where our DFT code's match a calculation with all the electrons."}, "notes": ["A Bader charge is not an oxidation state: in a salt it's usually smaller, and in an alloy it also counts how the atoms share the space.", "Our own script averages the atoms' charges, and gives any maximum of the density on a bond between two like atoms of a non-metal or metalloid to those atoms.", "Electrons between the atoms, as in an electride, count as an atom's unless the density has a maximum there.", "The remaining notes are on the crystal's structure and ground state.", "Without a U, r²SCAN+rVV10 can turn an insulating sulfide or selenide with moments into a metal, as r²SCAN did GaV₄S₈ in our tests, though most such metals had no gap in HSE06 either.", "r²SCAN+rVV10 can give a metal moments that are too large, or that the real one lacks, and can choose the wrong order."], "caution": "The crystal's structure or ground state is in some doubt; see the notes after the results.", "structure": {"cell": {"a": 11.977, "c": 13.544}, "sites": [["Ba", "18e", 0.379, 0, 0.25], ["Y", "6a", 0, 0, 0.25], ["Mn", "6b", 0, 0, 0], ["S", "36f", 0.0275, 0.1787, 0.3873]], "relaxed_in": "r²SCAN+rVV10", "starting_structure": "a guess, made by putting other elements into another crystal's structure, and relaxing or resizing it with learned potentials"}, "values": {"mean_charges_e": {"Ba": 1.48, "Y": 1.99, "Mn": 1.32, "S": -1.29}, "mean_basin_volumes_Å3": {"Ba": 25.9, "Y": 15.1, "Mn": 10.4, "S": 29.5}}, "ground_state": {"method": "r²SCAN+rVV10", "program": "our DFT code", "energy_above_hull_meV_per_atom": 0, "magnetic_order": "ferromagnetic"}, "notes_on_the_results": {"notes": ["The remaining notes are on the crystal's structure and ground state.", "The Mn ions lie on a symmetry axis and, by a rough count from the net moment, may have their d level partly filled. Uniform strains that split it led to no clearly lower state, but no run started from a Jahn–Teller distortion that alternates from ion to ion. So r²SCAN+rVV10 could have missed a gap that needs such a distortion, or an order of the orbitals or charges.", "The ground state's Fermi level lies about 0.3 eV above a gap of about 0.7 eV, with 2 electrons between them for every 22 atoms, and about 0.3 eV below a gap of about 0.9 eV, with 2 holes between them for every 22 atoms."]}, "run_times": {"this_property": ["Our DFT code, r²SCAN+rVV10 single point with Bader charges (22 atoms, 196 k-points, spin-polarised): 48 s on 16 vCPUs (AMD EPYC)."]}}